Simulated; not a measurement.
{"formula": "Gd5In3O", "space_group": "I4/mcm", "property": "magnetic ground state among collinear orders", "method": {"name": "r²SCAN", "program": "dft", "known_error": "On compounds whose moments are Gd's in our tests, it told rightly whether a magnet has a net moment or is an antiferromagnet in 74 of 88, and gave a net moment to 14 of the 68 antiferromagnets. Its competing phases and elements may have used one too. Put on one zero, their energies agreed within 0.13 meV per atom in nine of ten, but about one magnetic run in fifty ended in another state."}, "notes": ["The moments are spins alone, and a site's is that within a sphere whose radius is about 0.4 of its atom's shortest bond.", "A label such as Gd1 counts that element's sites, in the structure's order.", "r²SCAN can choose the wrong magnetic order in a metal."], "caution": "Some of these results are doubtful; see the notes after them.", "structure": {"cell": {"a": 8.217, "c": 14.377}, "sites": [["Gd", "4c", 0, 0, 0], ["Gd", "16l", 0.1541, 0.6541, 0.155], ["In", "4a", 0, 0, 0.25], ["In", "8h", 0.3677, 0.8677, 0], ["O", "4b", 0, 0.5, 0.25]], "relaxed_in": "r²SCAN", "starting_structure": "a guess, made by putting other elements into another crystal's structure, and relaxing or resizing it with learned potentials"}, "values": {"magnetic_order": "antiferromagnetic", "kind_of_order_is_decided_in_this_method": true, "net_moment_μB_per_formula_unit": 0.0, "site_moments_μB": {"Gd1": [7.23, -7.23], "Gd2": [6.95, -6.95], "In1": [0.13, -0.13], "O": [0.05, -0.05]}, "list_of_orders": [{"order": "the ground state's order (spins opposed in none of the Gd2–Gd2 pairs at 3.53 Å, none at 3.72 Å and half of the Gd1–Gd2 pairs at 3.82 Å)", "energy_meV_per_magnetic_atom": -11.8}, {"order": "spins opposed in half of the Gd2–Gd2 pairs at 3.53 Å, none at 3.72 Å and half of the Gd1–Gd2 pairs at 3.82 Å", "energy_meV_per_magnetic_atom": -8.8}, {"order": "spins opposed in all of the Gd2–Gd2 pairs at 3.53 Å, none at 3.72 Å and half of the Gd1–Gd2 pairs at 3.82 Å", "energy_meV_per_magnetic_atom": -7.6}, {"order": "parallel spins", "energy_meV_per_magnetic_atom": 0}]}, "ground_state": {"method": "r²SCAN", "program": "dft", "energy_above_hull_meV_per_atom": 0}, "notes_on_the_results": {"notes": ["By their coarse meshes of k-points, the list's energies can be several meV off.", "Spins are parallel out to 3.72 Å, and opposed in half of the Gd1–Gd2 pairs at 3.83 Å and in none of the Gd2–Gd2 pairs at 4.40 Å.", "This is the lowest state found from 64 collinear starts. The list's distances and energies, per Gd, are from rougher runs with fewer k-points, on the structure relaxed from parallel spins. With the two compared states relaxed and with the full k-points, this state lies 12.7 meV per Gd below parallel spins. The list leaves out further states, from −5.6 up.", "In its magnetic order, a distortion shifts atoms by up to 0.01 Å, which is averaged out in the structure that is given."]}}